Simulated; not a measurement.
{"property": "binding of a point defect to a dislocation", "host": "Cu", "host_structure": "fcc", "dislocation": "1/2⟨110⟩ edge dislocation", "burgers_vector": "1/2⟨110⟩, 2.52 Å long", "line": "⟨112⟩", "glide_plane": "{111}", "defect": "P in place of Cu", "series": ["Substitutes for Cu, and its vacancy, at the 1/2⟨110⟩ edge dislocation in Cu, by defect", "P in place of Cu at the dislocations of Cu, by dislocation", "Substitutional P at the 1/2⟨110⟩ edge dislocation in fcc elements, by host"], "definition": "The defect's energy in the perfect crystal less that at its best place found at the core, each over the same cell without it, so that a positive value means attraction. The defect is defined by the atoms added and removed, and may take any shape.", "cell": "A periodic cell of 744 atoms, 8.7 Å long along the line, has two straight dislocations of opposite sign. Each lies 22 Å from the nearest other, and the cell was strained to cancel its mean normal stresses across the line, which leaves shear stresses of up to 0.7 GPa. Like dislocations repeat every 39 Å on a glide plane, which makes a split or spread core narrower than a lone one. One dislocation takes the defect.", "method": "Plane-wave PAW DFT in our DFT code, at 0 K, with no vibrations or spin–orbit coupling. Every run has a cutoff of 330 eV (the middle of its fade, and below the program's default for many elements), with our DFT code's larger frozen core for Cu, and Gaussian smearing of 0.25 eV. PBEsol relaxed the structures, at its own lattice. The values in r²SCAN and RPBE are single points on those, scaled to each one's own volume. Each supercell's energy follows our DFT code's search for lower electronic states, magnetic ones included. The reference is a perfect supercell of 288 atoms with the same length along the line. Forces are under 0.02 eV/Å, with the atoms over 10 Å across the line from the defect held, on a 1×1×2 k-mesh that is shifted by a quarter step. Half-shifted meshes of 2×2×7 and 3×3×7 in the two cells, run from the same moments with no new search, change PBEsol's binding by +0.02 eV, which is added to each method's value. They also decide between places within 0.08 eV.", "search": "At the core the learned potential PET-MAD made 47 relaxations, from unlike sites and from random leaps. DFT relaxed 6 structures: the lowest of those and some sites picked for their strain or bonding. The perfect crystal was searched likewise, with 1 in DFT.", "known_errors": "This kind of calculation narrowly missed its check against measurements. r²SCAN gave 9 of 13 bindings within a factor of 1.5 (median error 18%), while H in Al, N in Fe, O in Ta and Ag in Al were 36 to 70% too weak. Differences between like cases had 13 of 16 signs right, but a median error of 53%, where 50% was allowed. That covers only the hosts Al, Fe, Ni, Cu, Ag, Ta and W. In a test with embedded-atom potentials, this cell bound a vacancy 16% more strongly in Al and 26% more strongly in Cu than a cell over twice as wide. In 5 DFT repeats, a line at least half as long again changed the binding by 0.015 eV (3%) on average. In 11 random cases, a search twice as wide and from another seed changed none by over 0.03 eV (3%). On nine bindings in Al, Cu, Mo and W, eight of them in smaller cells, r²SCAN in VASP differed by 0.012 eV (2%) on average, and by at most 0.035 eV (9%). On 27 in Al, Nb and Ta it differed by 0.029 eV (4%) on average, and most for Fe, whose moments differed too: by 0.12 eV (14%) in Ta, and by 0.23 eV in Nb, where our DFT code found no binding. In 58 tests of r²SCAN, PBEsol and RPBE on small cells, these settings gave forces within 0.5% of those at 600 eV with the default cores.", "binding_energy_eV": {"PBEsol": 0.28, "r²SCAN": 0.29, "RPBE": 0.25}, "agreement": "All find attraction. They span 0.04 eV, or 15% of their mean size.", "by_place": {"about": "PBEsol's binding at each unlike place that it relaxed, on the relaxations' mesh, plus the finer meshes' change of the best place's binding. So the other rows can be 0.1 eV off.", "columns": ["x from the core's middle (Å)", "y", "the clean site's volume (% over the crystal's)", "nearest atoms", "binding (eV)"], "rows": [[3.6, -0.8, -2.4, "11 Cu at 2.35–2.60 Å", 0.28], [-4.8, -0.8, -2.5, "11 Cu at 2.35–2.60 Å", 0.27], [4.8, -0.8, -2.5, "11 Cu at 2.35–2.59 Å", 0.27], [4.0, 1.3, 5.9, "12 Cu at 2.39–2.84 Å", 0.09], [-4.8, -2.9, -2.6, "12 Cu at 2.41–2.55 Å", -0.02], [15.9, -0.4, 0.0, "12 Cu at 2.50–2.53 Å", -0.02, "between the dislocations"]]}, "structures_in_PBEsol": {"about": "Of the main states. Atoms are given in Å from the guest, with z along the line, and at the core y normal to {111}. The crystal's nearest neighbours are 2.52 Å apart. A Löwdin charge depends on its basis, and suits only a comparison of the two places.", "clean_core": {"atoms_unlike_the_crystal's_by_common_neighbour_analysis_in_4.36_ang_of_line": {"bcc": 2, "hcp": 10, "other": 8}}, "at_the_core": {"ang_from_the_core's_middle": 3.7, "side": "the extra half-plane's (compressed)", "clean_site's_Voronoi_volume_percent_over_the_crystal's": -2.4, "nearest_atoms": "11 Cu at 2.35–2.60 Å", "ang_off_its_site": 0.03, "host_atoms_that_moved_over_0.3_bonds": 0, "Lowdin_charge_e": -0.87, "moment_added_to_the_cell_muB": 0.0, "atoms": ["P 0.00 0.00 0.00", "Cu 2.35 0.09 0.16", "Cu -2.35 0.07 -0.10", "Cu 1.18 0.04 -2.07", "Cu -1.16 0.04 2.10", "Cu 0.47 2.07 1.13", "Cu -1.16 -2.05 -0.71", "Cu -0.88 2.09 -0.98", "Cu 1.28 -2.04 -0.63", "Cu 0.06 -2.07 1.51", "Cu -1.20 0.03 -2.27", "Cu 1.22 0.01 2.30", "Cu 1.89 2.19 -1.10", "Cu -2.28 2.14 1.23", "Cu -2.39 -2.06 1.46", "Cu 0.06 -2.07 -2.87", "Cu 2.52 -2.02 1.59"]}, "in_the_perfect_crystal": {"nearest_atoms": "12 Cu at 2.52 Å", "ang_off_its_site": 0.0, "host_atoms_that_moved_over_0.3_bonds": 0, "Lowdin_charge_e": -0.86, "moment_added_to_the_cell_muB": 0.0, "atoms": ["P 0.00 0.00 0.00", "Cu 1.26 0.00 2.18", "Cu -1.26 -2.06 -0.73", "Cu 0.00 -2.05 1.45", "Cu -1.26 0.00 -2.18", "Cu 0.00 2.05 -1.45", "Cu 1.26 2.06 0.73", "Cu 2.52 0.00 0.00", "Cu -2.52 0.00 0.00", "Cu 1.26 -2.05 -0.73", "Cu -1.26 2.05 0.73", "Cu -1.26 0.00 2.18", "Cu 1.26 0.00 -2.18", "Cu 0.00 -2.07 -2.93", "Cu 0.00 2.07 2.93", "Cu 2.54 -2.07 1.46", "Cu -2.54 2.07 -1.46", "Cu -2.54 -2.07 1.46", "Cu 2.54 2.07 -1.46"]}}, "run_times": ["PBEsol relaxation of the host alone in the dipole's cell, with a search for lower electronic states, in our DFT code (744 atoms): 177 s on one H200.", "a search of a defect's sites and shapes, with the learned potential PET-MAD, 2 runs (288 to 744 atoms): 106 to 169 s each on 16 vCPUs (AMD EPYC).", "PBEsol relaxation of the defect in the dipole's cell, with a search for lower electronic states, in our DFT code, 2 runs (744 atoms): 172 to 174 s each on one H100.", "PBEsol relaxation of the defect in the dipole's cell, with a search for lower electronic states, in our DFT code, 4 runs (744 atoms): 159 to 172 s each on one H200.", "PBEsol single point of the host alone in the dipole's cell, on a finer mesh, in our DFT code (744 atoms): 81 s on one H200.", "PBEsol single point of the defect in the dipole's cell, on a finer mesh, in our DFT code, 2 runs (744 atoms): 83 to 84 s each on one H200.", "PBEsol single point of the defect in the dipole's cell, on a finer mesh, in our DFT code (744 atoms): 110 s on one H100.", "r²SCAN single point of the defect in the dipole's cell, with a search for lower electronic states, in our DFT code (744 atoms): 257 s on one H200.", "r²SCAN single point of the host alone in the dipole's cell, with a search for lower electronic states, in our DFT code (744 atoms): 252 s on one H200.", "RPBE single point of the defect in the dipole's cell, with a search for lower electronic states, in our DFT code (744 atoms): 160 s on one H200.", "RPBE single point of the host alone in the dipole's cell, with a search for lower electronic states, in our DFT code (744 atoms): 149 s on one H200.", "PBEsol relaxation of the host alone in the perfect supercell, with a search for lower electronic states, in our DFT code (288 atoms): 675 s on 16 vCPUs (AMD EPYC).", "PBEsol relaxation of the defect in the perfect supercell, with a search for lower electronic states, in our DFT code (288 atoms): 1,101 s on 16 vCPUs (AMD EPYC).", "PBEsol single point of the host alone in the perfect supercell, on a finer mesh, in our DFT code (288 atoms): 26 s on one H200.", "PBEsol single point of the defect in the perfect supercell, on a finer mesh, in our DFT code (288 atoms): 26 s on one H200.", "r²SCAN single point of the defect in the perfect supercell, with a search for lower electronic states, in our DFT code (288 atoms): 1,904 s on 16 vCPUs (AMD EPYC).", "r²SCAN single point of the host alone in the perfect supercell, with a search for lower electronic states, in our DFT code (288 atoms): 1,146 s on 16 vCPUs (AMD EPYC).", "RPBE single point of the defect in the perfect supercell, with a search for lower electronic states, in our DFT code (288 atoms): 1,002 s on 16 vCPUs (AMD EPYC).", "RPBE single point of the host alone in the perfect supercell, with a search for lower electronic states, in our DFT code (288 atoms): 707 s on 16 vCPUs (AMD EPYC)."]}